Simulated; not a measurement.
{"series": "Adsorption of the fluorocarbons on Si(111), with one Cl on each top Si atom", "what_changes": "the carbon frame", "about": "These values are gathered from the members' own records, and the series may have further members that aren't given here. A pair of members is compared in the methods that have both. The methods disagree on it if two put it in opposite orders, each by more than any stated margin, and it's otherwise too close to tell if one is within that margin. Signs are counted likewise. A percentage is null where the mean size is within the margin. Agreement between methods doesn't show that they're right.", "quantities": [{"quantity": "adsorption energy, in eV", "methods_and_checks": ["Plane-wave PAW DFT, with one adsorbate in a periodic slab's cell. A learned potential proposed the poses, r²SCAN+rVV10 relaxed the best, and the other functionals took its lowest structure, which they relaxed again on metals and left as it was elsewhere, so another form may be lower in them. Each value is for the lowest structure found in which the adsorbate stays whole, counted from the clean slab and the free adsorbate, and is negative for binding. A member that reacted in every start, or in effect in its lowest structure, is missing. Reactions weren't searched for and no barrier was calculated, so a member with no remark on a lower product may be only metastable too. Members can also differ in their cell, as each one's coverage shows, and unlike surfaces in their slab's thickness and in how fully they're ended."], "members": [{"member": "CF4", "note": "0.9 per nm²; no bond to the surface; its class is unchecked against measurements", "r²SCAN+rVV10": -0.16, "rev-vdW-DF2": -0.12, "RPBE-D3": -0.09, "HSE06-D3": -0.11, "ωB97M-V": -0.15}, {"member": "C4F6", "note": "0.9 per nm²; no bond to the surface; its class is unchecked against measurements", "r²SCAN+rVV10": -0.34, "rev-vdW-DF2": -0.27, "RPBE-D3": -0.21, "HSE06-D3": -0.27, "ωB97M-V": -0.33}, {"member": "C4F8", "note": "0.9 per nm²; no bond to the surface; its class is unchecked against measurements", "r²SCAN+rVV10": -0.27, "rev-vdW-DF2": -0.21, "RPBE-D3": -0.16, "HSE06-D3": -0.21, "ωB97M-V": -0.28}], "agreement": {"margin": 0.05, "all methods": {"on_each_member's_sign": {"agree": 3, "disagree": 0}, "on_each_pair's_order": {"agree": 2, "disagree": 0, "too_close_to_tell": 1}}, "rev-vdW-DF2 against r²SCAN+rVV10": {"on_each_member's_sign": {"agree": 3, "disagree": 0}, "on_each_pair's_order": {"agree": 3, "disagree": 0}, "mean_difference": 0.0567, "mean_absolute_difference_as_percent_of_the_mean_size": 22.1, "mean_absolute_difference_in_changes_between_members_as_percent_of_their_mean_size": 16.7}, "RPBE-D3 against r²SCAN+rVV10": {"on_each_member's_sign": {"agree": 3, "disagree": 0}, "on_each_pair's_order": {"agree": 2, "disagree": 0, "too_close_to_tell": 1}, "mean_difference": 0.103, "mean_absolute_difference_as_percent_of_the_mean_size": 40.3, "mean_absolute_difference_in_changes_between_members_as_percent_of_their_mean_size": 33.3}, "HSE06-D3 against r²SCAN+rVV10": {"on_each_member's_sign": {"agree": 3, "disagree": 0}, "on_each_pair's_order": {"agree": 3, "disagree": 0}, "mean_difference": 0.06, "mean_absolute_difference_as_percent_of_the_mean_size": 23.4, "mean_absolute_difference_in_changes_between_members_as_percent_of_their_mean_size": 11.1}, "ωB97M-V against r²SCAN+rVV10": {"on_each_member's_sign": {"agree": 3, "disagree": 0}, "on_each_pair's_order": {"agree": 2, "disagree": 0, "too_close_to_tell": 1}, "mean_difference": 0.00333, "mean_absolute_difference_as_percent_of_the_mean_size": 3.9, "mean_absolute_difference_in_changes_between_members_as_percent_of_their_mean_size": 11.1}}}]}